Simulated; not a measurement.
{"property": "how strain changes a point defect's energies", "host": "fluorite-type CaF2", "formula": "CaF2", "defect": "Y on a site of Ca paired with an interstitial H", "symbol": "Y_Ca–H_i", "method": "Plane-wave PAW DFT, in a supercell of 120 sites with one k-point away from Γ, Gaussian smearing of 0.01 eV and no symmetry, at 0 K and without vibrations, dispersion or spin–orbit coupling. Each charge starts from its own lowest site, structure and spin, which a search of many sites, rebonded shapes and random moves had found in r²SCAN and HSE06, without strain and with an older build. HSE06 relaxed the atoms to 0.005 eV/Å without strain, and to 0.01 at each strain of the series. DD-r²SCAN and r²SCAN each moved the atoms again, without strain. Each method has its own lattice and elastic constants, and its cutoff's middle is 510 eV in HSE06, 570 eV in DD-r²SCAN and 570 eV in r²SCAN. DD-r²SCAN is a dielectric-dependent global hybrid on r²SCAN, whose 45.6% of exact exchange is the inverse of r²SCAN's optical permittivity. G₀W₀ gives only the slope of the host's gap, on r²SCAN's orbitals and lattice and among 4×4×4 k-points. Each relaxed cell was searched for lower electronic states. A strained one starts from the unstrained structure and magnetic order, so another form may come lower under strain. Dipoles come from the stress less the perfect supercell's, averaged over the defect's own symmetry.", "known_error": "Against measurements, and as a share of their mean size, HSE06 missed the volumes of 12 dopants in Si, Ge, GaAs and diamond by 20% on average, the pressure shifts of 16 levels in Si, Ge, GaAs and InP by 19%, and the traceless dipoles of 6 defects in Si and diamond by 26%, with every clear sign right. Most of those levels' shifts are largely the band's own. No other host was checked, and so no oxide or nitride.", "definitions": "Strain and stress are positive in tension. The conventional cell's a lies along x and its b in the plane of x and y, and tensors are listed as xx, yy, zz, yz, xz and xy. The elastic dipole is minus the formation energy's slope in the strain, with the atoms' chemical potentials fixed. The relaxation volume is that energy's slope in the pressure, where 1 Å³ is 6.24 meV/GPa. It's the crystal's change of volume at a fixed number of sites. An atom's listed neighbours are only its nearest, and may leave out bonds that are over about a tenth longer. Under biaxial strain the crystal is a film on the named plane with a free face, and under uniaxial stress a bar along the named direction with free sides, both by linear elasticity. Slopes are for the printed orientation under each equivalent plane or direction. The series takes at each sign the one that lowers the energy most, as if the defect could turn.", "notes": ["By the search it can also take the charge -2, -1 and +2, at which it wasn't strained."], "host_crystal": {"space_group": "Fm-3m", "a_b_c_Å": {"HSE06": [5.468, 5.468, 5.468], "DD-r²SCAN": [5.404, 5.404, 5.404], "r²SCAN": [5.438, 5.438, 5.438]}, "volume_per_atom_Å3": {"HSE06": 13.62, "DD-r²SCAN": 13.15, "r²SCAN": 13.4}, "bulk_modulus_GPa": {"HSE06": 83, "DD-r²SCAN": 95, "r²SCAN": 89}, "elastic_constants_in_HSE06_GPa": {"C11": 165, "C12": 43, "C44": 32}, "band_gap_eV": {"HSE06": 9.34, "DD-r²SCAN": 12.89, "r²SCAN": 8.03}, "gap_under_pressure_meV_per_GPa": {"HSE06": 76.0, "DD-r²SCAN": 70.9, "r²SCAN": 67.1, "G₀W₀": 65.9}}, "states": [{"charge": 0, "net_spin_μB": 0, "structure_in_HSE06": {"point_group_within_0.1_Å": "4mm", "in_words": "One Y has 1 H at 2.21 Å and 8 F at 2.28 to 2.41 Å, and lies 0.21 Å from a site of Ca, which in the perfect crystal has 8 neighbours at a mean 2.37 Å. One H lies between the sites, with 1 Y at 2.21 Å, 4 F at 2.36 to 2.37 Å and 4 F at 2.63 to 2.64 Å.", "nearest_atoms_Å": ["Y 0.00 1.11 0.00", "H 0.00 -1.11 0.00", "F -1.44 0.09 -1.44", "F -1.44 0.09 1.44", "F 1.44 0.09 1.44", "F 1.45 0.09 -1.44", "F -1.31 2.63 1.31", "F -1.31 2.63 -1.32", "F 1.32 2.63 -1.31", "F 1.32 2.63 1.32", "F -1.41 -2.82 1.42", "F -1.41 -2.83 -1.42", "F 1.42 -2.81 1.42", "F 1.42 -2.81 -1.42"]}, "Bader_charges_and_volumes_in_HSE06": "Y +2.37 e and 12.1 Å³; H -0.65 e and 8.8 Å³; the perfect host's Ca +1.71 e and 11.4 Å³; the perfect host's F -0.86 e and 14.6 Å³", "elastic_dipole_eV": {"HSE06": [1.8, 0.5, 1.8, 0.0, 0.0, 0.0], "DD-r²SCAN": [2.1, 0.8, 2.1, 0.0, 0.0, 0.0], "r²SCAN": [2.2, 0.7, 2.2, 0.0, 0.0, 0.0]}, "relaxation_volume_Å3": {"HSE06": 2.6, "DD-r²SCAN": 2.8, "r²SCAN": 3.0}, "slopes_of_the_formation_energy": {"meV_per_%_of_biaxial_strain": {"(0 0 1), (1 0 0)": {"HSE06": -13, "DD-r²SCAN": -17, "r²SCAN": -16}, "(0 1 0)": {"HSE06": -33, "DD-r²SCAN": -38, "r²SCAN": -39}}, "meV_per_%_of_strain_under_uniaxial_stress": {"[1 1 0], [1 -1 0], [0 1 1], [0 1 -1]": {"HSE06": -3, "DD-r²SCAN": -5, "r²SCAN": -4}, "[1 0 -1], [1 0 1]": {"HSE06": -8, "DD-r²SCAN": -11, "r²SCAN": -10}}}}], "agreement_of_the_methods": "Each of the defect's volumes and slopes has 3 methods. Of the 4 that aren't close to zero, they agree on every sign, and their range is a median 18% of the largest size.", "series_in_HSE06": {"hydrostatic_pressure": {"volume_change_%": [-1.5, 0.0, 1.5], "pressure_GPa": [1.3, 0.0, -1.21], "band_gap_eV": [9.437, 9.341, 9.246], "charge_0": {"change_in_formation_energy_meV": [21, 0, -19], "mean_distance_from_Y_to_its_1_nearest_H_Å": [2.212, 2.214, 2.217], "mean_distance_from_H_to_its_1_nearest_Y_Å": [2.212, 2.214, 2.217]}}, "biaxial_strain_on_(0 0 1)_unless_another_is_named": {"strain_%": [-2.0, -1.0, 0.0, 1.0, 2.0], "stress_GPa": [-3.94, -1.91, 0.0, 1.8, 3.49], "volume_change_per_unit_strain": 1.48, "band_gap_eV": [9.45, 9.402, 9.341, 9.188, 9.03], "charge_0": {"plane": ["(0 0 1)", "(0 0 1)", null, "(0 1 0)", "(0 1 0)"], "change_in_formation_energy_meV": [19, 11, 0, -34, -68], "mean_distance_from_Y_to_its_1_nearest_H_Å": [2.185, 2.199, 2.214, 2.196, 2.179], "mean_distance_from_H_to_its_1_nearest_Y_Å": [2.185, 2.199, 2.214, 2.196, 2.179]}}, "uniaxial_stress_along_[1 1 0]_unless_another_is_named": {"strain_%": [-1.0, 0.0, 1.0], "stress_GPa": [-0.98, 0.0, 0.94], "volume_change_per_unit_strain": 0.38, "band_gap_eV": [9.358, 9.341, 9.302], "charge_0": {"direction": ["[1 1 0]", null, "[1 0 -1]"], "change_in_formation_energy_meV": [4, 0, -8], "mean_distance_from_Y_to_its_1_nearest_H_Å": [2.209, 2.214, 2.209], "mean_distance_from_H_to_its_1_nearest_Y_Å": [2.209, 2.214, 2.209]}}}, "run_times": ["HSE06 relaxation and search for lower states of the perfect supercell, in the DFT code (120 atoms): 22 s on one H200.", "HSE06 relaxation and search for lower states, in the DFT code (121 atoms): 24 s on one H100.", "HSE06 relaxations and searches for lower states under strain of the perfect supercell, in the DFT code, 5 runs (120 atoms): 42 to 66 s each on one H200.", "HSE06 relaxations and searches for lower states under strain, in the DFT code (121 atoms): 139 s on one H100.", "DD-r²SCAN relaxation and search for lower states of the perfect supercell, in the DFT code (120 atoms): 37 s on one H200.", "DD-r²SCAN relaxation and search for lower states, in the DFT code (121 atoms): 37 s on one H100.", "r²SCAN relaxation and search for lower states of the perfect supercell, in the DFT code (120 atoms): 142 s on 8 vCPUs (AMD EPYC).", "r²SCAN relaxation and search for lower states, in the DFT code (121 atoms): 241 s on 8 vCPUs (AMD EPYC 9755)."]}